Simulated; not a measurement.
{"reaction": "Mo(CH3)3F3 + Al(CH3)3 → Mo(CH3)4F2 + Al(CH3)2F", "what": "Exchange of ligands in the gas: F on Mo changes places with CH3 on the Al of Al(CH3)3.", "about": "One reaction of two uncharged molecules in the gas. The first is a precursor for atomic layer or chemical vapour deposition, a fragment of one or the product of its earlier exchanges, and the other a co-reactant, etchant, by-product or radical that it may meet. Such reactions run where doses overlap, and are only analogues of those on a surface. The reaction was listed by rule, so the same pair may react faster in another way, and its molecules may never have been made. Each is taken as a monomer, though some, such as BH3 and many of Al's, dimerise. Formulas show which atoms are joined, and no multiple bonds.", "method": {"program": "PySCF 2.15.1, in Gaussian basis sets with density fitting. Elements beyond Kr have scalar-relativistic core potentials, and lighter ones no relativity.", "search": "The learned potential OrbMol-v2 searched each molecule's shapes, conformers and spins. It sought the path from random guesses with the bonds half made, and by drawing the free molecules together, and followed each saddle down on both sides. Isomers of one complex are taken to interconvert freely.", "structures": "The lowest few forms of each molecule and the lowest path's saddles were relaxed in ωB97X-D3(BJ), in def2-TZVP with def2-SVP on C and H. So were that path's intermediates, and the reactants' complex and the deepest one where the potential binds them by over 34 kJ/mol, in one whole spin. That functional also gave the harmonic vibrations (by finite differences), the dipoles, the Mayer bond orders and the Hirshfeld charges, whose free atoms are spherical, spin-restricted Hartree–Fock ones. A structure that is marked as repeated is ωB97X-V's instead, as are its vibrations.", "energies": "Single points on those structures in def2-TZVPD, with no counterpoise correction. ωB97M-V is the main method, and each molecule has the spin that is lowest in it. Open shells are unrestricted, and so is a singlet saddle, pair's complex or molecule with a partly filled d shell, where ωB97X-D3(BJ) finds that lower. Those states were tested for stability only in that functional, from which the others start. The d⁰ molecules of Cr, Ru and Os were tested too, unless a doubt says otherwise, but are taken as open shells only where all four functionals prefer that by 8 kJ/mol or more, since exact exchange favours it. Other singlet molecules are restricted and untested. r²SCAN has no exact exchange, and usually puts barriers too low. Spin–orbit coupling is left out, but for the levels of free O, OH and halogen atoms, which are from separate first-order PBE0 runs in our DFT code.", "CCSD(T)": "On restricted Hartree–Fock orbitals with a frozen core, in def2-TZVPP, plus MP2's change on going to def2-QZVPP. It isn't extrapolated to a complete basis. Transition metals' outer s and p shells, and the d shells of Ga to Br and In to I, are correlated in these valence bases with no counterpoise correction, which overbinds their saddles and complexes (by up to 26 kJ/mol, or 39%, in a few tests in MP2).", "thermal_terms": "Ideal gases at 1 bar, of rigid rotors with unscaled harmonic vibrations, each in one conformer. The entropy of modes under about 100 cm⁻¹ is damped by Grimme's formula. All the methods share these terms.", "rates": "Transition-state theory from the free reactants over each saddle, with Eckart's tunnelling. That is in series with their meeting, as hard spheres 5 Å across, and with the products' parting, by detailed balance with such a meeting (or for a single product, with its falling apart at kT/h). They're forward rates, in the limit of high pressure, with any complex in a steady state. An error of 10 kJ/mol changes one eightfold at 300 °C. The shared entropies' error can be tenfold too, and isn't in the spread."}, "known_errors": ["Against measurements on small molecules, ωB97M-V missed three of our five marks. Its reaction enthalpies are off by 7 kJ/mol on average (8%) in 27 cases with no transition metal, which passed, and by 20 (24%) in 14 with one, which missed. Its 16 rates of abstraction are off threefold on average, which passed. Its 12 other rates are off twentyfold, and their changes between like cases by 106%, which missed. The worst are its only two of transition metals: Ti(NMe2)4 with NH3 is ten million times too slow, for no known reason, and Fe(CO)4 with H2, which changes spin, 20,000 times too fast. Its 20 activation energies are off by 7 kJ/mol (42%), which missed. In that order CCSD(T), which lacks that Ti case, is off by 6%, 16%, elevenfold, eightfold and 21%. Four more cases have no calculated rate. Nearly all the rates are of silanes and germanes, and none is of Mo, W, Ru, Rh or Ir, nor of an exchange between centres, a silylation, an addition to an oxo or a transfer of O.", "In 47 random cases with a rate, most of them small, a separate search from other random starts gave one over ten times higher in 1 (2%), by 300,000 times, and over ten times lower in 2.", "DFT refines only the potential's lowest saddle for a stage, unless that fails. "], "molecules": {"Mo(CH3)3F3": {"spin": "singlet", "reacting_bonds": ["Mo–F 1.84 Å, order 0.96"], "charges_e": ["Mo +0.91"], "dipole_D": 2.91, "symmetry_number": 1}, "Al(CH3)3": {"spin": "singlet", "reacting_bonds": ["Al–C 1.96 Å, order 1.05"], "dipole_D": 0.01, "symmetry_number": 6}, "Mo(CH3)4F2": {"spin": "singlet", "reacting_bonds": ["Mo–C 2.16 Å, order 1.05"], "charges_e": ["Mo +0.84"], "dipole_D": 2.33, "symmetry_number": 1}, "Al(CH3)2F": {"spin": "singlet", "reacting_bonds": ["Al–F 1.67 Å, order 1.06"], "charges_e": ["Al +0.65"], "dipole_D": 1.97, "symmetry_number": 2}}, "reaction_enthalpy_at_298_K_kJ_mol": {"ωB97M-V": -77.8, "PW6B95-D3(BJ)": -80.4, "PBE0-D3(BJ)": -76.1, "r²SCAN-D4": -65.3, "CCSD(T)": -91.0, "range": "25.7 kJ/mol, 33% of their mean size", "signs": "agree"}, "of_which_zero_point_kJ_mol": 4.9, "reaction_entropy_at_298_K_J_mol_K": -6.0, "ωB97M-V_reaction_free_energy_at_1_bar_kJ_mol": {"100 °C": -75.7, "200 °C": -75.2, "300 °C": -74.8, "400 °C": -74.3}, "paths": [{"whole_spin": "singlet", "tries": 64, "path": "The lowest found. A lower one may exist.", "stages": [{"repeated": "So it was repeated in ωB97X-V, which gave any structure and vibrations here.", "no_barrier": "On the potential the free reactants can fall together into an intermediate with both the old and the new bonds with no barrier. ωB97X-V single points at 25 places on that approach, from +4 to -97 kJ/mol over those molecules in their lowest spins (with the zero of the first run), show none over 4 kJ/mol, though one between two of them wouldn't show, and that functional and basis tend to bind more than ωB97M-V does."}, {"imaginary_mode_cm-1": "80i", "enthalpy_over_the_free_reactants_at_298_K_kJ_mol": {"ωB97M-V": -88.2, "PW6B95-D3(BJ)": -90.4, "PBE0-D3(BJ)": -72.9, "r²SCAN-D4": -78.9, "range": "17.5 kJ/mol, 21% of their mean size", "signs": "agree"}, "of_which_zero_point_kJ_mol": 8.3, "entropy_at_298_K_J_mol_K": -202.9, "parting": ["Mo–F 2.45 Å, order 0.21", "Al–C 2.73 Å, order 0.13"], "forming": ["Mo–C 2.19 Å, order 1.05", "Al–F 1.71 Å, order 0.83"], "charge_on_the_first_reactants_atoms_e": -0.14, "structure_Å": "Mo 0.00 0.00 0.00; C 0.46 0.25 -2.08; H 0.40 -0.71 -2.62; H 1.45 0.70 -2.20; H -0.29 0.94 -2.47; C -1.37 1.19 1.09; H -1.98 1.73 0.35; H -2.00 0.49 1.67; H -0.86 1.89 1.75; C -1.71 -0.75 -1.03; H -2.40 -1.05 -0.23; H -1.45 -1.64 -1.62; H -2.18 0.00 -1.68; F 0.80 1.75 -0.11; F 0.98 0.40 2.21; F -0.10 -1.65 0.81; Al 2.52 1.11 2.04; C 3.99 0.02 2.70; H 4.42 0.47 3.61; H 3.69 -1.01 2.94; H 4.81 -0.03 1.96; C 2.66 3.03 1.78; H 1.68 3.52 1.83; H 3.08 3.25 0.79; H 3.33 3.49 2.53; C 2.11 -0.56 -0.08; H 2.25 -1.24 -0.94; H 2.79 0.30 -0.25; H 2.38 -1.12 0.83"}], "lowest_complexes_found": [{"what": "the products' complex", "enthalpy_over_the_free_reactants_at_298_K_kJ_mol": {"ωB97M-V": -196.2, "PW6B95-D3(BJ)": -193.4, "PBE0-D3(BJ)": -174.3, "r²SCAN-D4": -177.8, "range": "21.9 kJ/mol, 12% of their mean size", "signs": "agree"}, "entropy_at_298_K_J_mol_K": -209.1, "parting": ["Mo–F 2.20 Å, order 0.35", "Al–C 3.36 Å, order 0.00"], "forming": ["Mo–C 2.14 Å, order 1.13", "Al–F 1.80 Å, order 0.59"], "other_bonds_between_the_two": ["F–Al 1.80 Å, order 0.59"], "charge_on_the_first_reactants_atoms_e": 0.03}, {"what": "an intermediate with both the old and the new bonds", "enthalpy_over_the_free_reactants_at_298_K_kJ_mol": {"ωB97M-V": -88.9, "PW6B95-D3(BJ)": -87.2, "PBE0-D3(BJ)": -76.3, "r²SCAN-D4": -82.0, "range": "12.6 kJ/mol, 15% of their mean size", "signs": "agree"}, "entropy_at_298_K_J_mol_K": -200.1, "parting": ["Mo–F 2.21 Å, order 0.29", "Al–C 2.16 Å, order 0.47"], "forming": ["Mo–C 2.42 Å, order 0.65", "Al–F 1.76 Å, order 0.64"], "charge_on_the_first_reactants_atoms_e": 0.06}, {"what": "the reactants' complex", "enthalpy_over_the_free_reactants_at_298_K_kJ_mol": {"ωB97M-V": -68.7, "PW6B95-D3(BJ)": -67.8, "PBE0-D3(BJ)": -64.3, "r²SCAN-D4": -65.3, "range": "4.4 kJ/mol, 7% of their mean size", "signs": "agree"}, "entropy_at_298_K_J_mol_K": -172.6, "parting": ["Mo–F 2.01 Å, order 0.45", "Al–C 1.99 Å, order 1.00"], "forming": ["Mo–C 3.87 Å, order 0.00", "Al–F 1.94 Å, order 0.33"], "charge_on_the_first_reactants_atoms_e": 0.31}]}], "rates": {"°C": [100, 200, 300, 400], "log10_rate_constant_cm3_per_molecule_and_s": {"ωB97M-V": [-9.5, -9.5, -9.5, -9.8], "PW6B95-D3(BJ)": [-9.5, -9.5, -9.5, -9.7], "PBE0-D3(BJ)": [-9.5, -9.5, -10.1, -10.8], "r²SCAN-D4": [-9.5, -9.5, -9.7, -10.3], "range": [0.0, 0.0, 0.6, 1.1]}, "ωB97M-V_log10_chance_per_collision": [0.0, 0.0, -0.1, -0.4], "ωB97M-V_limited_at_300_°C_by": "the reactants' meeting, so this is only a ceiling, and the need to line up can make the real rate far lower", "ωB97M-V_tunnelling_factor_at_the_highest_saddle": [1.0, 1.0, 1.0, 1.0]}, "doubts": ["Some of these results are doubtful; see the notes after them."], "notes_on_the_results": {"doubts": ["Its highest saddle lies below the free reactants in electronic energy, where transition-state theory overstates the rate."]}, "run_times": ["search over shapes, conformers and spins, with the learned potential OrbMol-v2, 4 runs (10 to 19 atoms): 19 to 41 s each on 4 vCPUs (AMD EPYC, Intel Xeon).", "ωB97X-D3(BJ) relaxations and vibrations, and single points in four functionals, in PySCF, 2 runs (16 to 19 atoms): 1,394 to 1,861 s each on 8 vCPUs (AMD EPYC).", "ωB97X-D3(BJ) relaxations and vibrations, and single points in four functionals, in PySCF, 2 runs (10 to 13 atoms): 127 to 320 s each on 4 vCPUs (AMD EPYC).", "search for a reaction's path, with the learned potential OrbMol-v2 (29 atoms): 1,209 s on 16 vCPUs (AMD EPYC).", "ωB97X-D3(BJ) single points along a path, and a saddle search from its top, in PySCF (29 atoms): 14,819 s on 16 vCPUs (AMD EPYC).", "ωB97X-V single points along a path, in PySCF (29 atoms): 1,799 s on 32 vCPUs (AMD EPYC).", "ωB97X-D3(BJ) saddle search and vibrations, and single points in four functionals, in PySCF (29 atoms): 2,250 s on 16 vCPUs (AMD EPYC).", "ωB97X-D3(BJ) relaxation of a complex, its vibrations, and single points in four functionals, in PySCF, 3 runs (29 atoms): 3,354 to 7,335 s each on 16 vCPUs (AMD EPYC, Intel Xeon).", "CCSD(T) in a triple-zeta basis, and MP2 in that and a quadruple-zeta one, in PySCF, 2 runs (16 to 19 atoms): 2,686 to 3,141 s each on 32 vCPUs (AMD EPYC, Intel Xeon).", "CCSD(T) in a triple-zeta basis, and MP2 in that and a quadruple-zeta one, in PySCF, 2 runs (10 to 13 atoms): 176 to 398 s each on 8 vCPUs (AMD EPYC)."]}